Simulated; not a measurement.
{"formula": "Cm4Rh3Cu", "space_group": "Pmm2", "property": "orbital make-up of the electronic states", "method": {"name": "r²SCAN, with Löwdin's projections of the states", "program": "our DFT code", "known_error": "In our tests on 61 crystals, our DFT code and VASP agreed within 0.05 eV on a centre and 1 point on a share nine times in ten, but another choice of orbitals often changes a share by 10 to 60% of itself, and typically moves a centre by 0.1 eV, or by 0.3 for an early metal's d and 0.7 for a metal's p."}, "notes": ["Our DFT code projects the states on free atoms' orbitals, made orthogonal by Löwdin's method, and our own script averages over energy, so counts and shares are approximate.", "A shell's centre is the mean energy of the middle 80% of its filled states, over all its element's atoms, and its marks are the means around their 10% and 90% points. Its count includes its share of the bonds, so a formally empty shell has one too.", "Energies are from the Fermi level, and states are counted down to −12 eV, or −17 for Cm 6d. A shell may have gaps between its marks, so its centre is a mean and needn't be a level. Weight in a distant band can pull a mark far out, and the centre too.", "In reality the 5f states of Cm are much changed by spin–orbit coupling and by correlation, which are left out, so their figures are only a rough guide.", "Densities of states are of both spins, and are converged to about 5%, except beside narrow peaks and in dips. Those at the Fermi level are averaged over about 0.1 eV, so beside a steep edge they take in its tail.", "The rest of the states lies in shells that aren't named, such as most elements' outer s, or in no orbital, as between the atoms. Most metals' empty p shells aren't projected on, so their neighbours' counts and shares take in part of that weight.", "The d shell of Cm is wide enough to take in part of the neighbours' states, so its weight in the filled states and at the Fermi level can be too high.", "The remaining notes are on the crystal's structure and ground state.", "Nearly all the compounds of Cm from which the hull is built are copies of like elements' compounds, so a missing competing phase is likelier than usual.", "r²SCAN can choose the wrong magnetic order in a metal."], "caution": "The crystal's structure or ground state is in some doubt; see the notes after the results.", "values": {"filled_shells": {"Cm 6d": {"electrons_per_atom": 2.1, "centre_eV": -2.41, "lower_mark_eV": -4.1, "upper_mark_eV": -0.5}, "Cm 5f": {"electrons_per_atom": 7.1, "centre_eV": -3.35, "lower_mark_eV": -3.8, "upper_mark_eV": -2.6}, "Rh 4d": {"electrons_per_atom": 8.4, "centre_eV": -2.4, "lower_mark_eV": -3.8, "upper_mark_eV": -1.2}, "Cu 3d": {"electrons_per_atom": 9.7, "centre_eV": -3.46, "lower_mark_eV": -4.0, "upper_mark_eV": -2.3}}, "states_at_the_fermi_level_per_eV_per_atom": 0.58, "mean_states_per_eV_per_atom_in_ranges_from_the_fermi_level": {"−1.5 to 0 eV": 0.78, "−0.3 to 0 eV": 0.5, "0 to 0.3 eV": 0.57, "0 to 1.5 eV": 0.87}, "shares_at_the_fermi_level_percent": {"Cm 6d": 52, "Rh 4d": 16, "Cm 5f": 8, "Cu 3d": 2, "the rest": 22}, "states_at_the_fermi_level_per_eV_per_atom_of_its_element": {"Cm 6d": 0.6, "Cm 5f": 0.088, "Rh 4d": 0.25, "Cu 3d": 0.077}}, "structure": {"cell": {"a": 3.878, "b": 4.199, "c": 10.71}, "sites": [["Cm", "1a", 0, 0, 0], ["Cm", "1b", 0, 0.5, 0.2835], ["Cm", "1c", 0.5, 0, 0.5012], ["Cm", "1d", 0.5, 0.5, 0.7742], ["Rh", "1a", 0, 0, 0.7355], ["Rh", "1b", 0, 0.5, 0.55], ["Rh", "1c", 0.5, 0, 0.2148], ["Cu", "1d", 0.5, 0.5, 0.0674]], "relaxed_in": "r²SCAN", "starting_structure": "a guess, made by putting other elements into another crystal's structure, with its cell estimated from like compounds, by learned potentials and a fit to DFT's volumes"}, "ground_state": {"method": "r²SCAN", "program": "our DFT code", "energy_above_hull_meV_per_atom": 9, "magnetic_order": "antiferromagnetic"}, "notes_on_the_results": {"notes": ["Within 1.5 eV of the Fermi level the density of states, per eV and atom and averaged over about 0.1 eV, is highest (1.95) at the upper end of that range. Within 1.5 eV of the Fermi level it is lowest (0.27) at −0.55 eV.", "The remaining notes are on the crystal's structure and ground state.", "One compound that might be among its lowest competing phases, Cm₃₁Rh₂₀ (structure by analogy, space group I4/mcm, with 102 atoms in its primitive cell), went uncalculated, so the energy above the hull may be too low.", "In its magnetic order, a distortion shifts atoms by up to 0.02 Å, which is averaged out in the structure that is given."]}, "run_times": {"this_property": ["Our DFT code, r²SCAN single point with density of states (16 atoms, 180 k-points, 864-point k-mesh for the density of states, spin-polarised): 9.3 min on 16 vCPUs (Intel Xeon)."]}}